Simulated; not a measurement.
{"formula": "La5AgSn3", "space_group": "P6_3/mcm", "property": "Bader charges", "method": {"name": "r²SCAN, with Bader's analysis of the density", "program": "our DFT code", "known_error": "In our tests on over 100 crystals, our DFT code's and VASP's mean charges of an element differed by 0.01 e in the median, and by about 0.3 e at most, in perchlorates, where our DFT code's match a calculation with all the electrons."}, "notes": ["Sites are numbered by element in the order of the structure's list, and are given only where an element's atoms differ by 0.05 e or more.", "A Bader charge is not an oxidation state: in a salt it's usually smaller, and in an alloy it also counts how the atoms share the space.", "Our own script averages the atoms' charges, and gives any maximum of the density on a bond between two like atoms of a non-metal or metalloid to those atoms.", "Electrons between the atoms, as in an electride, count as an atom's unless the density has a maximum there.", "The values leave out spin–orbit coupling.", "The remaining notes are on the crystal's structure and ground state.", "r²SCAN can give a metal moments that are too large, or that the real one lacks, and can choose the wrong order."], "structure": {"cell": {"a": 9.776, "c": 6.929}, "sites": [["La", "4d", "1/3", "2/3", 0], ["La", "6g", 0.2758, 0, 0.25], ["Ag", "2b", 0, 0, 0], ["Sn", "6g", 0.623, 0, 0.25]], "relaxed_in": "r²SCAN", "starting_structure": "a guess, made by putting other elements into another crystal's structure, and relaxing or resizing it with learned potentials"}, "values": {"mean_charges_e": {"La": 1.26, "Ag": -0.83, "Sn": -1.82}, "charges_of_unlike_sites_e": {"La1": 1.1, "La2": 1.37}, "mean_basin_volumes_Å3": {"La": 26.2, "Ag": 28.4, "Sn": 42.4}}, "ground_state": {"method": "r²SCAN", "program": "our DFT code", "energy_above_hull_meV_per_atom": 17, "magnetic_order": "ferromagnetic"}, "run_times": {"this_property": ["Our DFT code, r²SCAN single point with Bader charges (18 atoms, 252 k-points, spin-polarised): 1.8 min on 16 vCPUs (Intel Xeon)."]}}